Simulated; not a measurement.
{"formula": "Y10Au3As8O10", "space_group": "I4", "property": "plasma frequency and Fermi velocity", "method": {"name": "r²SCAN", "program": "The DFT code and BoltzTraP2 26.3.1", "known_error": "In our tests on 28 metals, its plasma frequencies missed the measured ones by 13% in the median and were mostly too high, most of all in the magnets Fe and FeSn, at 1.7 and 2.6 times the measured."}, "notes": ["BoltzTraP2 interpolated the bands from 1098 irreducible k-points. The sums over the Fermi surface are at 300 K, without spin–orbit coupling. The plasma frequency is Drude's, unscreened. All electrons are taken to have one mean free path λ, which isn't calculated. Correlations that make electrons heavier are left out."], "caution": "Some of these results are doubtful; see the notes after them.", "values": {"plasma_frequency_eV": 2.84, "rms_fermi_velocity_1e5_m_per_s": 10.7, "resistivity_times_mean_free_path_1e-16_ohm_m2": 65.3, "lowest_plasma_frequency_eV": 0.13, "highest_plasma_frequency_eV": 3.48, "resistivity_times_mean_free_path_along_best_axis_1e-16_ohm_m2": 43.6, "resistivity_times_mean_free_path_along_worst_axis_1e-16_ohm_m2": null}, "structure": {"cell": {"a": 8.975, "c": 14.048}, "sites": [["Y", "2a", 0, 0, 0], ["Y", "2a", 0, 0, 0.3327], ["Y", "8c", 0.0996, 0.2953, 0.4886], ["Y", "8c", 0.0997, 0.2946, 0.844], ["Au", "2a", 0, 0, 0.6914], ["Au", "4b", 0, 0.5, 0.1672], ["As", "8c", 0.0927, 0.7733, 0.1668], ["As", "8c", 0.128, 0.7522, 0.6645], ["O", "4b", 0, 0.5, 0.4162], ["O", "8c", 0.1004, 0.8019, 0.9202], ["O", "8c", 0.1005, 0.8024, 0.4129]], "relaxed_in": "r²SCAN", "starting_structure": "a guess, made by putting other elements into another crystal's structure, and relaxing or resizing it with learned potentials"}, "ground_state": {"method": "r²SCAN", "program": "dft", "energy_above_hull_meV_per_atom": 1, "magnetic_order": "none"}, "notes_on_the_results": {"notes": ["The plasma frequency is 3.48 eV in the ab plane and 0.13 along c, with a root mean square of 2.84. On their own k-mesh, these sums have 0.049 states per eV and atom at the Fermi level.", "The resistivity times λ is 43.6 × 10⁻¹⁶ Ω m² in the ab plane and 30000 along c, with a harmonic mean of 65.3. A product of over 999 isn't given as a value, since it is only rough, and the k-mesh's noise can make it far too low.", "A plasma frequency under 0.2 eV may be mostly the k-mesh's noise."]}, "run_times": {"this_property": ["r²SCAN single point with band energies, 9 runs (31 atoms, 75 k-points): from 30 s (bands at 24 k-points) to 16 min (bands at 1,098 k-points) on 16 vCPUs (Intel Xeon), summing to 54 min.", "BoltzTraP2, band interpolation and Boltzmann transport, 5 runs (31 atoms, 3 bands): from 2 s (24 irreducible k-points) to 10 s (1,098 irreducible k-points) on 4 vCPUs, summing to 21 s.", "Together these used 14 vCPU-hours."]}}